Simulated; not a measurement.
{"material": "P6₃/mcm Hf₅Si₃(0001) on P4/nmm LaOF(101)", "family": "metals on semiconductors and insulators", "design": {"substrate": "LaOF", "film": "Hf5Si3", "fit": 1}, "method": "One abrupt interface between two stoichiometric slabs in vacuum, at 0 K, with the film strained to the substrate. Indices are on the axes of each space group's standard setting. Each crystal was relaxed beforehand in r²SCAN+rVV10 in VASP. The learned potential PET-MAD ranked its faces and endings, and with D3 chose the arrangement, and but for magnetic metals and some other magnets set the film's thinning and inner displacements and each slab's far face, which DFT holds as they are. r²SCAN+rVV10 in our DFT code (PAW, 480 eV, dipole correction) relaxed up to 6 Å on each side of the interface, and the same atoms of each slab alone, for up to three pairs of endings. The values are those of the pair with the highest work of separation less the cost of its two cuts, which is the potential's less what the bare slabs gain in DFT. Band edges are those of the unstrained bulk crystals in HSE06, plus any spin–orbit shift from r²SCAN in VASP, lined up by the atoms' potentials in each slab's middle, and followed to the interface along any field there.", "check_against_measurements": {"summary": "The barriers were compared with published measurements on 249 pairs, whatever face was measured and with a pair's two barriers related by its measured gap, and were 0.45 eV off for electrons and 0.53 for holes (root mean square), with the largest misses on wide gaps. Their differences between two substrates under one metal beat predicting none, though for electrons only narrowly without the gaps of over 5 eV, but those between two metals on one substrate didn't: they were 0.44 eV off against 0.38, though 70% of those measured at 0.2 eV or more had the right sign. The works were compared with those of 62 pairs, mostly from liquid drops on ceramics or glass and then raised by 28% (the median by which the solid metals' calculated surface energies exceed their liquids' measured surface tensions), and were 0.76 J/m² too high on average, most of all on nitrides, SiC and diamond, and their differences were worse than predicting none (1.04 against 0.54 J/m²). The dipole is unchecked. Where two metals' barriers were calculated to differ by 0.65 eV or more, the measured difference was typically a third of that, so a ranking of metals is the calculation's, and may not hold in real contacts. The 25 electron barriers that were calculated at 0.6 eV or less, with 1.5 eV or more for holes, were 0.5 eV too low on average. About a fifth of the library was added after this comparison: most of its magnets, ordered alloys and semimetals, every crystal of over 24 atoms, and those with Pr, Nd or a noble gas. Eleven electron barriers with those metals, seven of them Cr's, were then 0.77 eV off, or 0.43 without Cr on BN, which was 2.2 eV too low. Three more were stopped unfinished.", "properties": {"electron barrier": {"bar": "missed, with an error in a change of substrate of 0.63 eV, against a bar of 0.40 and 1.31 for predicting no change", "least_change_taken_as_resolved": "0.65 eV"}, "hole barrier": {"bar": "missed, with an error in a change of substrate of 0.80 eV, against a bar of 0.40 and 1.71 for predicting no change", "least_change_taken_as_resolved": "0.8 eV"}}, "failed": {"a barrier's change between two metals on one substrate": "an error of 0.44 eV, against a bar of 0.40 and 0.38 for predicting no change", "work of separation": "an error in a change of 1.04 J/m², against a bar of 0.45 and 0.54 for predicting no change"}}, "known_limit": "Against measurements of liquid metals on crystals with a gap, this method's works of separation did worse than predicting no change. They are those of ideal, clean faces, and can be many times the measured ones, above all on diamond, SiC and nitrides.", "warnings": ["Nothing tests how far the two crystals would react in time, or whether this interface could be grown. Other faces, endings or oxygen contents can give very different values."], "caution": "Some of these results are doubtful; see the notes after them.", "substrate": {"formula": "LaOF", "space_group": "P4/nmm", "lattice_lengths_A": [4.059, 4.059, 5.797], "face": "(101)", "cells_in_the_ending": 1, "outer_planes_before_relaxing": "OF, La₂ at 0.8 Å, OF at 1.7 Å", "on_the_relaxed_bare_face": "each element's outermost atom lies at a depth of 0.0 Å for O, 0.0 Å for F and 0.7 Å for La", "hse06_gap_eV": 6.39, "r2scan_rvv10_gap_without_spin_orbit_coupling_eV": 5.02, "spin_orbit_coupling_included": true, "bare_ionisation_energy_eV": 6.68, "bare_electron_affinity_eV": 0.29}, "film": {"formula": "Hf5Si3", "space_group": "P6_3/mcm", "lattice_lengths_A": [7.846, 7.846, 5.456], "face": "(0001)", "cells_in_the_ending": 1, "outer_planes_before_relaxing": "Hf₃Si₃, Hf₂ at 1.4 Å, Hf₃Si₃ at 2.7 Å", "on_the_relaxed_bare_face": "each element's outermost atom lies at a depth of 0.0 Å for Si and 0.2 Å for Hf", "note": "The lattice lengths are the unstrained crystal's, and the bare levels the strained film's.", "bare_work_function_eV": 4.27}, "fit": "1 cell of Hf₅Si₃(0001) on 2 of LaOF(101), with [2-1-10] along [010], in 57.4 Å² and 112 atoms; the film is strained by +4.2% and +3.5% in the plane and −1.5% along its normal", "values": {"electron_barrier_eV": 2.42, "hole_barrier_eV": 3.97, "work_of_separation_J_per_m2": 1.48, "shortest_distance_across_A": 2.05, "interface_dipole_eV": 1.56}, "standard_errors": {"electron_barrier_eV": 0.21, "hole_barrier_eV": 0.21, "interface_dipole_eV": 0.3, "shortest_distance_across_A": 0.02}, "definitions": {"electron_barrier_eV": "The substrate's conduction edge less the Fermi level.", "hole_barrier_eV": "The Fermi level less the substrate's valence edge.", "work_of_separation_J_per_m2": "The energy to part the interface into two relaxed slabs, with the film still strained.", "shortest_distance_across_A": "The shortest distance between an atom of the substrate and one of the film.", "interface_dipole_eV": "How far joining raises the film's levels against the substrate's, from where a common vacuum level puts them.", "standard_errors": "Rough allowances for tied endings, a field in a slab, charge in r²SCAN's bands or a semimetal's gap on the k-mesh. They aren't statistical, and leave out the method's own error."}, "search": ["the learned potential PET-MAD, with D3's dispersion, relaxed 32 placings of 3 pairs of endings, and has a work of separation of 1.69 J/m² for this one", "LaOF ends, before relaxing and in one cell of its face, in OF, La₂ at 0.8 Å, OF at 1.7 Å", "Hf₅Si₃ ends, before relaxing and in one cell of its face, in Hf₃Si₃, Hf₂ at 1.4 Å, Hf₃Si₃ at 2.7 Å"], "other_endings": ["in the same DFT with Hf₅Si₃ ending in Hf₂, Hf₃Si₃ at 1.4 Å, Hf₂ at 2.7 Å, which ranks 0.02 J/m² behind: electron barrier 2.01 eV, hole barrier 4.39 eV, dipole +0.95 eV and work of separation 1.47 J/m², with a bare work function of 3.24 eV for Hf₅Si₃ and Hf–O nearest across (its joined cell's furthest atom, of F, moved 0.63 Å)", "in the same DFT with Hf₅Si₃ ending in Hf, Hf₃Si₃ at 1.4 Å, Hf₂ at 2.7 Å (the cut goes through a plane of Hf₂, and leaves it partly filled, with Hf), which ranks 0.29 J/m² behind: electron barrier 2.52 eV, hole barrier 3.88 eV, dipole +0.58 eV and work of separation 1.26 J/m², with a bare work function of 3.38 eV for Hf₅Si₃ and Hf–O nearest across (its joined cell's furthest atom, of F, moved 0.78 Å)", "another pair of endings ties with the first, in this ranking or in the potential's alone, so its values could have come first"], "bonding": "shortest distance across 2.05 Å (Hf–O, the film's atom first); contacts within 1.17 times their covalent radii and 0.7 Å of both atoms' shortest: Hf–O 7.0 per nm² at 2.05–2.18 Å, Si–La 7.0 per nm² at 3.15–3.60 Å", "structure": {"cell_A": [[-8.117, 0.0, 0.0], [-4.059, -7.077, 0.0], [0.0, 0.0, 46.08]], "symbols": "O F La La O F O F La La O F O F La La O F O F La La O F O F La La O F O F La La O F O F La La O F O F La La O F O F La La O F O F La La O F O F La La O F O F La La O F Hf Hf Hf Hf Hf Si Si Si Hf Hf Hf Hf Hf Si Si Si Hf Hf Hf Hf Hf Si Si Si Hf Hf Hf Hf Hf Si Si Si Hf Hf Hf Hf Hf Si Si Si", "substrate_atoms": 72, "positions_from_the_learned_potential_A": [[-6.09, -5.75, 6.84], [-8.11, -2.17, 6.85], [-8.11, -6.72, 7.52], [-6.09, -3.56, 7.73], [-8.12, -4.58, 8.48], [-6.09, -1.02, 8.51], [-6.09, -3.41, 10.1], [-8.11, -6.93, 10.08], [-8.12, -4.42, 10.83], [-6.09, -1.22, 11.05], [-8.12, -2.23, 11.78], [-6.09, -5.77, 11.78], [-6.09, -1.07, 13.44], [-8.12, -4.61, 13.44], [-8.12, -2.1, 14.16], [-6.09, -5.96, 14.38], [-8.12, -6.98, 15.1], [-6.09, -3.44, 15.1], [-6.09, -5.82, 16.76], [-8.12, -2.28, 16.76], [-8.12, -6.85, 17.48], [-6.09, -3.63, 17.71], [-8.12, -4.66, 18.43], [-6.09, -1.12, 18.43], [-6.09, -3.49, 20.09], [-8.12, -7.03, 20.09], [-8.12, -4.53, 20.8], [-6.09, -1.3, 21.03], [-8.13, -2.29, 21.82], [-6.02, -5.9, 21.68], [-5.95, -0.99, 23.51], [-8.13, -5.44, 23.3], [-8.11, -2.14, 24.16], [-5.98, -5.97, 24.22], [-6.38, -6.97, 26.43], [-6.23, -3.61, 23.69], [-10.15, -5.75, 6.84], [-4.05, -2.17, 6.85], [-4.06, -6.72, 7.52], [-10.15, -3.56, 7.73], [-4.06, -4.58, 8.48], [-2.03, -1.02, 8.51], [-2.03, -3.41, 10.1], [-4.06, -6.93, 10.08], [-4.06, -4.42, 10.83], [-2.03, -1.22, 11.05], [-4.06, -2.23, 11.78], [-10.15, -5.77, 11.78], [-2.03, -1.07, 13.44], [-4.06, -4.61, 13.44], [-4.06, -2.1, 14.16], [-10.15, -5.96, 14.38], [-4.06, -6.98, 15.1], [-2.03, -3.44, 15.1], [-10.15, -5.82, 16.76], [-4.06, -2.28, 16.76], [-4.06, -6.85, 17.48], [-10.15, -3.63, 17.71], [-4.06, -4.66, 18.43], [-2.03, -1.12, 18.43], [-2.03, -3.49, 20.09], [-4.06, -7.03, 20.09], [-4.05, -4.55, 20.75], [-2.04, -1.31, 21.03], [-4.06, -2.35, 21.78], [-10.22, -5.88, 21.71], [-2.16, -1.03, 23.48], [-4.02, -4.84, 23.35], [-4.09, -2.35, 24.04], [-10.2, -5.96, 24.37], [-12.15, -7.05, 25.13], [-10.02, -3.61, 23.98], [-6.26, -2.26, 39.24], [-10.32, -4.63, 39.24], [-4.21, -6.98, 37.75], [-3.24, -1.71, 37.75], [-7.3, -5.18, 37.75], [-9.46, -6.98, 37.98], [-4.67, -4.2, 37.99], [-8.73, -2.69, 37.99], [-10.32, -4.63, 36.6], [-6.26, -2.26, 36.6], [-8.33, -6.98, 35.22], [-5.23, -5.17, 35.22], [-1.17, -1.72, 35.21], [-11.22, -6.98, 35.2], [-3.78, -2.66, 35.2], [-7.84, -4.23, 35.2], [-6.26, -2.27, 33.87], [-10.32, -4.63, 33.87], [-4.21, -6.98, 32.52], [-3.24, -1.71, 32.53], [-7.3, -5.19, 32.52], [-9.42, -6.99, 32.53], [-4.69, -4.23, 32.53], [-8.74, -2.66, 32.53], [-10.33, -4.63, 31.15], [-6.26, -2.25, 31.14], [-8.31, -6.97, 29.89], [-5.22, -5.16, 29.85], [-1.17, -1.71, 29.9], [-11.19, -6.98, 29.8], [-3.79, -2.68, 29.87], [-7.85, -4.2, 29.86], [-6.22, -2.29, 28.3], [-10.33, -4.65, 28.32], [-4.32, -7.03, 27.16], [-3.1, -1.54, 27.42], [-7.22, -5.32, 27.43], [-9.43, -7.01, 27.26], [-4.66, -4.21, 27.12], [-8.72, -2.72, 27.31]], "relaxed_positions_A": [[-6.09, -5.75, 6.84], [-8.11, -2.17, 6.85], [-8.11, -6.72, 7.52], [-6.09, -3.56, 7.73], [-8.12, -4.58, 8.48], [-6.09, -1.02, 8.51], [-6.09, -3.41, 10.1], [-8.11, -6.93, 10.08], [-8.12, -4.42, 10.83], [-6.09, -1.22, 11.05], [-8.12, -2.23, 11.78], [-6.09, -5.77, 11.78], [-6.09, -1.07, 13.44], [-8.12, -4.61, 13.44], [-8.12, -2.1, 14.16], [-6.09, -5.96, 14.38], [-8.12, -6.98, 15.1], [-6.09, -3.44, 15.1], [-6.09, -5.82, 16.76], [-8.12, -2.28, 16.76], [-8.12, -6.85, 17.48], [-6.09, -3.63, 17.71], [-8.12, -4.66, 18.43], [-6.09, -1.12, 18.43], [-6.09, -3.49, 20.09], [-8.12, -7.03, 20.09], [-8.12, -4.52, 20.83], [-6.08, -1.29, 21.06], [-8.12, -2.28, 21.81], [-6.02, -5.9, 21.65], [-5.92, -0.99, 23.5], [-8.13, -5.48, 23.26], [-8.1, -2.15, 24.18], [-5.99, -5.97, 24.22], [-6.4, -6.94, 26.42], [-6.23, -3.62, 23.66], [-10.15, -5.75, 6.84], [-4.05, -2.17, 6.85], [-4.06, -6.72, 7.52], [-10.15, -3.56, 7.73], [-4.06, -4.58, 8.48], [-2.03, -1.02, 8.51], [-2.03, -3.41, 10.1], [-4.06, -6.93, 10.08], [-4.06, -4.42, 10.83], [-2.03, -1.22, 11.05], [-4.06, -2.23, 11.78], [-10.15, -5.77, 11.78], [-2.03, -1.07, 13.44], [-4.06, -4.61, 13.44], [-4.06, -2.1, 14.16], [-10.15, -5.96, 14.38], [-4.06, -6.98, 15.1], [-2.03, -3.44, 15.1], [-10.15, -5.82, 16.76], [-4.06, -2.28, 16.76], [-4.06, -6.85, 17.48], [-10.15, -3.63, 17.71], [-4.06, -4.66, 18.43], [-2.03, -1.12, 18.43], [-2.03, -3.49, 20.09], [-4.06, -7.03, 20.09], [-4.05, -4.55, 20.77], [-2.04, -1.3, 21.04], [-4.06, -2.36, 21.76], [-10.21, -5.89, 21.66], [-2.16, -1.04, 23.47], [-4.01, -4.88, 23.34], [-4.08, -2.38, 24.04], [-10.18, -5.97, 24.41], [-12.14, -7.07, 25.11], [-10.0, -3.64, 23.93], [-6.3, -2.22, 39.27], [-10.36, -4.59, 39.27], [-4.25, -6.94, 37.78], [-3.28, -1.67, 37.78], [-7.34, -5.14, 37.78], [-9.5, -6.94, 38.01], [-4.71, -4.17, 38.01], [-8.77, -2.65, 38.01], [-10.36, -4.59, 36.62], [-6.3, -2.23, 36.62], [-8.37, -6.95, 35.24], [-5.27, -5.13, 35.24], [-1.21, -1.68, 35.24], [-11.26, -6.95, 35.22], [-3.82, -2.62, 35.22], [-7.88, -4.19, 35.23], [-6.31, -2.23, 33.9], [-10.36, -4.59, 33.9], [-4.25, -6.94, 32.55], [-3.28, -1.67, 32.55], [-7.34, -5.15, 32.55], [-9.46, -6.95, 32.55], [-4.73, -4.19, 32.55], [-8.78, -2.62, 32.55], [-10.36, -4.59, 31.17], [-6.3, -2.21, 31.16], [-8.36, -6.94, 29.89], [-5.24, -5.11, 29.84], [-1.21, -1.66, 29.89], [-11.23, -6.95, 29.79], [-3.83, -2.63, 29.89], [-7.91, -4.14, 29.86], [-6.24, -2.27, 28.3], [-10.41, -4.59, 28.31], [-4.34, -7.0, 27.14], [-3.13, -1.49, 27.44], [-7.28, -5.27, 27.42], [-9.47, -6.97, 27.31], [-4.72, -4.19, 27.08], [-8.75, -2.69, 27.3]], "largest_force_eV_per_A": 0.065}, "notes_on_the_results": {"warnings": ["The joined cell has rearranged, moving an atom of O in LaOF by 2.2 Å, and another search could end elsewhere.", "The crystals have begun to react or mix, and the values include that. These atoms have lost at least half of their shortest bonds to their own crystal, and are bonded to the other: 1 O of LaOF (from La to Hf)."]}, "run_times": ["structure search with the learned potential PET-MAD and D3 (112 atoms): 342 s on 16 vCPUs (AMD EPYC).", "r²SCAN+rVV10 potentials and edges of a bulk crystal in our DFT code (6 atoms): 4 s on 16 vCPUs (AMD EPYC).", "HSE06 band edges of a bulk crystal in our DFT code (6 atoms): 8 s on 16 vCPUs (AMD EPYC).", "r²SCAN+rVV10 relaxation of a slab in our DFT code, 7 runs (40 to 112 atoms): 34 to 569 s each on 16 vCPUs (AMD EPYC, Intel Xeon).", "r²SCAN+rVV10 single point of a slab in our DFT code, 3 runs (112 atoms): 320 to 405 s each on 60 vCPUs (AMD EPYC, Intel Xeon).", "r²SCAN+rVV10 single point of a slab in our DFT code, 4 runs (40 to 72 atoms): 74 to 211 s each on 16 vCPUs (AMD EPYC, Intel Xeon)."]}